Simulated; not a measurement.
{"formula": "Tl2GdP2S7", "space_group": "C2/m", "property": "magnetic ordering temperature, exchange couplings and magnons", "method": {"name": "r²SCAN+rVV10 fit to collinear orders' energies, with a classical Monte Carlo", "program": "The DFT code and UppASD 6.0.2", "known_error": "Our tests had too few crystals with such spins to give its error."}, "notes": ["These values belong to the calculated collinear order, which may well not be the real one, and another order would have others.", "The couplings are from the energies of collinear orders, with the relaxed crystal held. 14 runs were made, in cells of up to 48 atoms. The k-meshes have 8 to 16 points.", "The model leaves out anisotropy, which can hold a collinear order against a small gain.", "The Curie–Weiss temperature is much rougher than an ordering temperature, and can have the wrong sign where couplings compete.", "A coupling's neighbours are the number of such pairs that an atom of its first site has, on average.", "With the same couplings, quantum spins S would have mean-field and Curie–Weiss temperatures (S + 1)/S times as large as these classical ones.", "The model leaves out the spins' dipolar energy, which matters where they order at a few kelvin.", "The values leave out spin–orbit coupling.", "The remaining notes are on the crystal's structure and ground state.", "The gap in r²SCAN+rVV10 is typically 20 to 30% too narrow, by our tests.", "r²SCAN+rVV10 can choose the wrong magnetic order, or give one to a crystal that really has none."], "caution": "Some of these results are doubtful; see the notes after them.", "values": {"curie_temperature_K": null, "mean_field_temperature_K": null, "curie_weiss_temperature_K": -0.51, "model_keeps_the_order": false, "magnon_bandwidth_meV": null, "mean_spins_with_what_they_induce_μB": {"Gd": 7.0}, "chief_couplings": [{"pair": "Gd–Gd", "distance_Å": 5.18, "neighbours": 2, "J_meV": -0.01}, {"pair": "Gd–Gd", "distance_Å": 6.61, "neighbours": 2, "J_meV": -0.06}, {"pair": "Gd–Gd", "distance_Å": 7.46, "neighbours": 1, "J_meV": 0.03}, {"pair": "Gd–Gd", "distance_Å": 8.01, "neighbours": 1, "J_meV": -0.01}, {"pair": "Gd–Gd", "distance_Å": 9.23, "neighbours": 2, "J_meV": 0.0}]}, "structure": {"cell": {"a": 20.607, "b": 6.615, "c": 9.231, "beta": 108.71}, "sites": [["Tl", "4i", 0.0122, 0, 0.2586], ["Tl", "4i", 0.3189, 0, 0.6865], ["Gd", "4i", 0.3413, 0, 0.1615], ["P", "4i", 0.1652, 0, 0.0551], ["P", "4i", 0.4504, 0, 0.5216], ["S", "4i", 0.2199, 0, 0.9042], ["S", "4i", 0.2306, 0, 0.2737], ["S", "4i", 0.4757, 0, 0.7492], ["S", "8j", 0.1003, 0.25, 0.5843], ["S", "8j", 0.1028, 0.247, 0.0166]], "relaxed_in": "r²SCAN+rVV10", "starting_structure": "a guess, made by putting other elements into another crystal's structure, and relaxing or resizing it with learned potentials"}, "ground_state": {"method": "r²SCAN+rVV10", "program": "dft", "energy_above_hull_meV_per_atom": 0, "magnetic_order": "ferromagnetic", "kind_of_order_is_decided_in_this_method": false}, "notes_on_the_results": {"notes": ["They are fitted to E = −Σ J e·e over pairs of unit vectors, so a positive J favours parallel spins. There are 6 couplings, out to 9.2 Å, which take in those of longer bonds. Of the couplings, 1 is too small to tell from none, and taken as none. The fit misses the energies by 0.00 meV per spin, where those energies span 0.17 meV per spin. One of the orders lies 0.15 meV per spin below the calculated order.", "All of one atom's couplings add up to: Gd −0.13 meV.", "Cooled in UppASD, the model ends in a spiral or canted state, 0.15 meV per spin below this order. In that state the Gd–Gd pairs at 5.18 Å that are parallel in this order have a mean cosine of −0.06, and the Gd–Gd pairs at 6.61 Å that are parallel in this order have a mean cosine of −0.99.", "In a classical Monte Carlo (UppASD) the cooled state orders at 0.27 K, against 0.66 K in mean field. Since that state isn't the collinear order that was calculated, neither of its temperatures is given as a value. In one direction its order has next to no stiffness, since its layers or chains are hardly coupled or since couplings cancel, and a lone layer or chain of such spins never quite orders. So the Monte Carlo's figure is only an estimate: the temperature at which the order spreads across the finite sample that was simulated, or across one of its layers. Whether and where the real crystal orders would depend on its anisotropy and on quantum fluctuations, which are left out.", "The remaining notes are on the crystal's structure and ground state.", "The magnetic order is undecided, since the lowest states are too close to rank with confidence."]}, "run_times": {"this_property": ["r²SCAN+rVV10 single point, 14 runs (spin-polarised): from 9 s (24 atoms, 16 k-points) to 39 s (48 atoms, 12 k-points) on 16 vCPUs, summing to 5.1 min.", "UppASD, classical Heisenberg Monte Carlo temperature scan with the model's ground state (2 spins and 8 couplings per cell, supercells of some thousands of spins): 40 s on 16 vCPUs (AMD EPYC).", "Together these used 92 vCPU-minutes."]}}